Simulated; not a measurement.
{"series": "The cleavage of diamond-cubic Si, with In on Si sites, 1 in 4 cells", "what_changes": "the plane", "about": "These values are gathered from the members' own records, and the series may have further members that aren't given here. A pair of members is compared in the methods that have both. The methods disagree on it if two put it in opposite orders, each by more than any stated margin, and it's otherwise too close to tell if one is within that margin. Signs are counted likewise. A percentage is null where the mean size is within the margin. Agreement between methods doesn't show that they're right.", "quantities": [{"quantity": "the change in the relaxed work of separation, in eV for each guest", "methods_and_checks": ["The work of separation is the energy to part the crystal at a cut, per unit area, and so is the sum of the two new faces' energies. The rigid one moves the two sides apart with no atom relaxed, and the traction is its slope with the opening. The relaxed work's change for each guest is the guest's energy on the new face less that in the crystal, which is the segregation energy in Rice and Wang's theory of embrittlement. A negative one weakens the crystal. The number of guests is fixed, as in a fast fracture, and every cell is neutral. r²SCAN relaxed a member in VASP 6.6.1 (a patched build), and any other functional is a single point on its structures, strained to its own lattice but for HSE06 and r²SCAN+rVV10. Values of this sort haven't been checked against measurements."], "members": [{"member": "(1 1 1)", "note": "The clean slab's relaxation reaches its held middle, whose bonds changed by up to 4.2% and whose forces reach 0.6 eV/Å. So a thicker slab may give a lower work. ", "r2SCAN": -1.59, "PBEsol": -1.32, "r2SCAN+rVV10": -1.57, "HSE06": -1.81}, {"member": "(1 0 0)", "note": "From either of two starts, a single point for PBEsol's value kept under half the moments of the state that it repeats, so it may be another magnetic state's.", "r2SCAN": -1.53, "PBEsol": -1.26, "r2SCAN+rVV10": -1.53, "HSE06": -1.72}], "agreement": {"margin": 0.03, "all methods": {"on_each_member's_sign": {"agree": 2, "disagree": 0}, "on_each_pair's_order": {"agree": 1, "disagree": 0}}, "PBEsol against r2SCAN": {"on_each_member's_sign": {"agree": 2, "disagree": 0}, "on_each_pair's_order": {"agree": 1, "disagree": 0}, "mean_difference": 0.27, "mean_absolute_difference_as_percent_of_the_mean_size": 17.3, "mean_absolute_difference_in_changes_between_members_as_percent_of_their_mean_size": 0.0}, "r2SCAN+rVV10 against r2SCAN": {"on_each_member's_sign": {"agree": 2, "disagree": 0}, "on_each_pair's_order": {"agree": 1, "disagree": 0}, "mean_difference": 0.01, "mean_absolute_difference_as_percent_of_the_mean_size": 0.6, "mean_absolute_difference_in_changes_between_members_as_percent_of_their_mean_size": 33.3}, "HSE06 against r2SCAN": {"on_each_member's_sign": {"agree": 2, "disagree": 0}, "on_each_pair's_order": {"agree": 1, "disagree": 0}, "mean_difference": -0.205, "mean_absolute_difference_as_percent_of_the_mean_size": 13.1, "mean_absolute_difference_in_changes_between_members_as_percent_of_their_mean_size": 50.0}}}, {"quantity": "the change in the peak of the rigid traction, in per cent", "methods_and_checks": ["The work of separation is the energy to part the crystal at a cut, per unit area, and so is the sum of the two new faces' energies. The rigid one moves the two sides apart with no atom relaxed, and the traction is its slope with the opening. The relaxed work's change for each guest is the guest's energy on the new face less that in the crystal, which is the segregation energy in Rice and Wang's theory of embrittlement. A negative one weakens the crystal. The number of guests is fixed, as in a fast fracture, and every cell is neutral. r²SCAN relaxed a member in VASP 6.6.1 (a patched build), and any other functional is a single point on its structures, strained to its own lattice but for HSE06 and r²SCAN+rVV10. Values of this sort haven't been checked against measurements."], "members": [{"member": "(1 1 1)", "note": "The clean slab's relaxation reaches its held middle, whose bonds changed by up to 4.2% and whose forces reach 0.6 eV/Å. So a thicker slab may give a lower work. ", "r2SCAN": -6.5, "PBEsol": -6.5, "r2SCAN+rVV10": -6.3}, {"member": "(1 0 0)", "note": "From either of two starts, a single point for PBEsol's value kept under half the moments of the state that it repeats, so it may be another magnetic state's.", "r2SCAN": -15.6, "PBEsol": -11.3, "r2SCAN+rVV10": -14.9}], "agreement": {"margin": 1.0, "all methods": {"on_each_member's_sign": {"agree": 2, "disagree": 0}, "on_each_pair's_order": {"agree": 1, "disagree": 0}}, "PBEsol against r2SCAN": {"on_each_member's_sign": {"agree": 2, "disagree": 0}, "on_each_pair's_order": {"agree": 1, "disagree": 0}, "mean_difference": 2.15, "mean_absolute_difference_as_percent_of_the_mean_size": 19.5, "mean_absolute_difference_in_changes_between_members_as_percent_of_their_mean_size": 47.3}, "r2SCAN+rVV10 against r2SCAN": {"on_each_member's_sign": {"agree": 2, "disagree": 0}, "on_each_pair's_order": {"agree": 1, "disagree": 0}, "mean_difference": 0.45, "mean_absolute_difference_as_percent_of_the_mean_size": 4.1, "mean_absolute_difference_in_changes_between_members_as_percent_of_their_mean_size": 5.5}}}]}